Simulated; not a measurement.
{"material": "amorphous Si₆₂La₃₀Ta₈ oxide", "family": "silicate, aluminate and oxynitride glasses", "design": {"Al": 0, "Mg": 0, "Sr": 0, "La": 30, "Y": 0, "Sc": 0, "Ta": 8, "Ti": 0, "nitrogen": 0}, "nominal_atomic_percent": {"Si": 21.45, "La": 10.38, "Ta": 2.77, "O": 65.4}, "method": "One small cell of this glass, which a learned potential quenched from the melt. r²SCAN in the DFT code relaxed the atoms without spin, in a cell whose volume the potential had set, and HSE06 was run on the result. A gap lies between a cell's highest filled and lowest empty levels at Γ, so tail and defect states count. The formation energy is from the elements' crystals and O₂ and N₂ molecules, with no correction. The quench is many orders of magnitude faster than any real melt's, and the glass has no hydrogen or pores, so a deposited film may be denser or lighter. This composition may crystallise or unmix when it is really melted.", "check_against_measurements": "None of these values has been checked against measurements.", "atoms_in_the_cell": {"La": 8, "O": 51, "Si": 17, "Ta": 2}, "shows_crystalline_order": false, "formation_energy_ev_per_atom": -3.142, "r2scan_gap_ev": 4.104, "hse06_gap_ev": 5.256, "relaxation": {"converged": true, "steps": 9, "energy_change_ev": -0.138, "largest_force_left_ev_per_angstrom": 0.055}, "structure_from_the_learned_potential": {"cubic_cell_side_angstrom": 10.521, "positions_angstrom": {"La": [[0.804, 8.134, 0.849], [8.068, 0.306, 6.65], [1.134, 7.677, 5.379], [0.307, 1.068, 10.485], [4.795, 10.152, 10.178], [3.98, 0.096, 3.695], [8.551, 4.057, 1.433], [1.972, 4.741, 2.4]], "O": [[7.22, 3.104, 8.713], [4.752, 6.769, 0.134], [1.904, 0.678, 7.178], [8.429, 2.765, 3.216], [3.915, 7.476, 6.049], [5.126, 9.776, 5.461], [5.981, 3.506, 3.495], [1.472, 3.187, 6.374], [0.522, 3.495, 0.66], [9.321, 6.59, 5.208], [3.904, 9.435, 7.849], [1.593, 4.126, 8.807], [7.589, 8.671, 3.509], [8.745, 7.57, 1.262], [10.462, 8.256, 3.264], [3.323, 1.681, 5.117], [4.566, 4.196, 9.889], [0.658, 6.017, 10.471], [1.99, 9.54, 4.28], [4.459, 8.778, 1.803], [8.502, 1.878, 0.127], [3.119, 5.177, 6.947], [0.43, 5.598, 6.926], [6.778, 5.092, 0.556], [3.598, 1.556, 10.164], [1.989, 9.886, 9.601], [10.023, 5.66, 2.665], [1.408, 8.56, 7.388], [6.247, 8.242, 7.242], [6.128, 5.983, 8.625], [9.353, 1.907, 7.797], [9.089, 0.157, 2.736], [6.554, 0.785, 3.167], [9.777, 9.817, 5.336], [4.86, 6.027, 2.665], [7.195, 9.735, 1.113], [7.168, 1.87, 5.422], [8.51, 6.818, 7.662], [7.288, 8.185, 9.575], [9.565, 9.508, 10.285], [7.347, 5.78, 3.42], [5.19, 5.363, 5.123], [2.557, 5.811, 4.518], [6.692, 0.513, 9.009], [2.632, 6.881, 1.726], [8.648, 4.343, 6.774], [5.897, 2.158, 0.404], [0.776, 1.424, 4.688], [9.525, 4.26, 9.227], [1.053, 0.03, 1.917], [3.606, 3.281, 1.664]], "Si": [[1.673, 4.509, 7.242], [9.311, 5.812, 6.645], [4.235, 7.168, 1.639], [3.748, 5.892, 5.623], [5.586, 5.454, 10.086], [8.716, 3.356, 8.088], [5.86, 5.146, 3.641], [2.221, 9.787, 7.988], [8.225, 8.752, 0.254], [7.108, 1.868, 9.817], [4.345, 2.846, 0.291], [7.07, 2.288, 3.884], [0.483, 4.542, 9.908], [4.801, 8.733, 6.611], [7.593, 10.084, 2.692], [7.057, 7.238, 8.265], [1.91, 1.701, 5.862]], "Ta": [[8.861, 7.057, 3.254], [0.237, 10.349, 3.746]]}}, "structure_relaxed_by_dft": {"cubic_cell_side_angstrom": 10.521, "positions_angstrom": {"La": [[0.791, 8.094, 0.88], [8.068, 0.292, 6.641], [1.144, 7.689, 5.361], [0.275, 1.034, 0.011], [4.758, 10.168, 10.143], [4.044, 0.078, 3.732], [8.564, 4.122, 1.41], [1.994, 4.683, 2.424]], "O": [[7.219, 3.09, 8.732], [4.717, 6.748, 0.138], [1.9, 0.69, 7.126], [8.457, 2.813, 3.186], [3.922, 7.491, 6.029], [5.209, 9.761, 5.493], [6.005, 3.532, 3.489], [1.494, 3.22, 6.335], [0.556, 3.47, 0.658], [9.306, 6.606, 5.234], [3.896, 9.445, 7.819], [1.591, 4.092, 8.792], [7.636, 8.722, 3.502], [8.714, 7.546, 1.299], [10.434, 8.287, 3.28], [3.317, 1.697, 5.074], [4.528, 4.174, 9.882], [0.624, 5.981, 10.452], [1.993, 9.577, 4.293], [4.417, 8.765, 1.796], [8.504, 1.891, 0.148], [3.11, 5.224, 6.973], [0.419, 5.606, 6.937], [6.739, 5.067, 0.544], [3.543, 1.558, 10.217], [2.005, 9.91, 9.555], [10.038, 5.728, 2.667], [1.392, 8.595, 7.347], [6.234, 8.223, 7.29], [6.106, 5.958, 8.627], [9.341, 1.895, 7.779], [9.121, 0.2, 2.72], [6.576, 0.822, 3.125], [9.805, 9.834, 5.327], [4.868, 6.027, 2.673], [7.202, 9.741, 1.116], [7.197, 1.871, 5.391], [8.495, 6.806, 7.67], [7.292, 8.127, 9.613], [9.553, 9.451, 10.284], [7.342, 5.82, 3.441], [5.204, 5.366, 5.143], [2.574, 5.8, 4.535], [6.708, 0.504, 9.023], [2.621, 6.831, 1.759], [8.634, 4.338, 6.782], [5.878, 2.139, 0.39], [0.781, 1.463, 4.644], [9.528, 4.221, 9.225], [1.044, 10.464, 1.873], [3.628, 3.293, 1.677]], "Si": [[1.671, 4.522, 7.24], [9.298, 5.8, 6.65], [4.216, 7.157, 1.646], [3.758, 5.895, 5.632], [5.548, 5.432, 10.085], [8.699, 3.336, 8.089], [5.867, 5.163, 3.651], [2.212, 9.808, 7.946], [8.21, 8.729, 0.285], [7.117, 1.857, 9.833], [4.339, 2.837, 0.297], [7.107, 2.317, 3.854], [0.484, 4.503, 9.902], [4.817, 8.726, 6.623], [7.627, 10.128, 2.677], [7.048, 7.213, 8.295], [1.91, 1.723, 5.828]], "Ta": [[8.859, 7.079, 3.289], [0.242, 10.371, 3.761]]}}, "run_times": ["a learned potential's quench at 7 K/ps in LAMMPS, 4 melts to a run, 4 runs (396 to 404 atoms): 4,295 to 4,562 s each on 4 vCPUs (AMD EPYC, Intel Xeon).", "a learned potential's quench of 6 small cells in LAMMPS (78 atoms): 255 s on 4 vCPUs (AMD EPYC).", "r²SCAN relaxation, 6 runs (78 to 81 atoms): 31 to 91 s each on 16 vCPUs (AMD EPYC, Intel Xeon).", "r²SCAN single point, 6 runs (78 to 81 atoms): 6 to 22 s each on 16 vCPUs (AMD EPYC, Intel Xeon).", "HSE06 single point, 6 runs (78 to 81 atoms): 14 to 34 s each on 16 vCPUs (AMD EPYC, Intel Xeon)."]}